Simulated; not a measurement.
{"series": "Adsorption of compounds of Al on Si(111), with one OH on each top Si atom", "what_changes": "the ligands", "about": "These values are gathered from the members' own records, and the series may have further members that aren't given here. A pair of members is compared in the methods that have both. The methods disagree on it if two put it in opposite orders, each by more than any stated margin, and it's otherwise too close to tell if one is within that margin. Signs are counted likewise. A percentage is null where the mean size is within the margin. Agreement between methods doesn't show that they're right.", "quantities": [{"quantity": "adsorption energy, in eV", "methods_and_checks": ["Plane-wave PAW DFT, with one adsorbate in a periodic slab's cell. A learned potential proposed the poses, r²SCAN+rVV10 relaxed the best, and the other functionals took its lowest structure, which they relaxed again on metals and left as it was elsewhere, so another form may be lower in them. Each value is for the lowest structure found in which the adsorbate stays whole, counted from the clean slab and the free adsorbate, and is negative for binding. A member that reacted in every start, or in effect in its lowest structure, is missing. Reactions weren't searched for and no barrier was calculated, so a member with no remark on a lower product may be only metastable too. Members can also differ in their cell, as each one's coverage shows, and unlike surfaces in their slab's thickness and in how fully they're ended."], "members": [{"member": "AlCl3", "note": "0.9 per nm²; Al bonded to the surface's O at 1.83 Å, hydrogen-bonded; counted from the monomer, though its vapour can be largely dimers; its class is unchecked against measurements", "r²SCAN+rVV10": -1.93, "rev-vdW-DF2": -1.79, "RPBE-D3": -1.55, "HSE06-D3": -1.99, "ωB97M-V": -1.87}, {"member": "AlMe2Cl", "note": "0.9 per nm²; Al bonded to the surface's O at 1.89 Å, hydrogen-bonded; counted from the monomer, though its vapour can be largely dimers; its class is unchecked against measurements", "r²SCAN+rVV10": -1.57, "rev-vdW-DF2": -1.45, "RPBE-D3": -1.25, "HSE06-D3": -1.6, "ωB97M-V": -1.51}, {"member": "AlMe3", "note": "0.9 per nm²; Al bonded to the surface's O at 1.96 Å; counted from the monomer, though its vapour can be largely dimers; its class is unchecked against measurements", "r²SCAN+rVV10": -1.17, "rev-vdW-DF2": -1.03, "RPBE-D3": -0.89, "HSE06-D3": -1.15, "ωB97M-V": -1.12}], "agreement": {"margin": 0.05, "all methods": {"on_each_member's_sign": {"agree": 3, "disagree": 0}, "on_each_pair's_order": {"agree": 3, "disagree": 0}}, "rev-vdW-DF2 against r²SCAN+rVV10": {"on_each_member's_sign": {"agree": 3, "disagree": 0}, "on_each_pair's_order": {"agree": 3, "disagree": 0}, "mean_difference": 0.133, "mean_absolute_difference_as_percent_of_the_mean_size": 8.6, "mean_absolute_difference_in_changes_between_members_as_percent_of_their_mean_size": 2.6}, "RPBE-D3 against r²SCAN+rVV10": {"on_each_member's_sign": {"agree": 3, "disagree": 0}, "on_each_pair's_order": {"agree": 3, "disagree": 0}, "mean_difference": 0.327, "mean_absolute_difference_as_percent_of_the_mean_size": 21.0, "mean_absolute_difference_in_changes_between_members_as_percent_of_their_mean_size": 13.2}, "HSE06-D3 against r²SCAN+rVV10": {"on_each_member's_sign": {"agree": 3, "disagree": 0}, "on_each_pair's_order": {"agree": 3, "disagree": 0}, "mean_difference": -0.0233, "mean_absolute_difference_as_percent_of_the_mean_size": 2.4, "mean_absolute_difference_in_changes_between_members_as_percent_of_their_mean_size": 10.5}, "ωB97M-V against r²SCAN+rVV10": {"on_each_member's_sign": {"agree": 3, "disagree": 0}, "on_each_pair's_order": {"agree": 3, "disagree": 0}, "mean_difference": 0.0567, "mean_absolute_difference_as_percent_of_the_mean_size": 3.6, "mean_absolute_difference_in_changes_between_members_as_percent_of_their_mean_size": 1.3}}}]}